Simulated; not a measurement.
{"material": "amorphous Si₇₀Sc₂₀Ti₁₀ oxide", "family": "silicate, aluminate and oxynitride glasses", "design": {"Al": 0, "Mg": 0, "Sr": 0, "La": 0, "Y": 0, "Sc": 20, "Ta": 0, "Ti": 10, "nitrogen": 0}, "nominal_atomic_percent": {"Si": 24.14, "Sc": 6.9, "Ti": 3.45, "O": 65.52}, "method": "One small cell of this glass, which a learned potential quenched from the melt. r²SCAN in the DFT code relaxed the atoms without spin, in a cell whose volume the potential had set, and HSE06 was run on the result. A gap lies between a cell's highest filled and lowest empty levels at Γ, so tail and defect states count. The formation energy is from the elements' crystals and O₂ and N₂ molecules, with no correction. The quench is many orders of magnitude faster than any real melt's, and the glass has no hydrogen or pores, so a deposited film may be denser or lighter. This composition may crystallise or unmix when it is really melted.", "check_against_measurements": "None of these values has been checked against measurements.", "atoms_in_the_cell": {"O": 53, "Sc": 6, "Si": 20, "Ti": 2}, "shows_crystalline_order": false, "formation_energy_ev_per_atom": -3.059, "r2scan_gap_ev": 3.503, "hse06_gap_ev": 4.759, "relaxation": {"converged": true, "steps": 10, "energy_change_ev": -0.14, "largest_force_left_ev_per_angstrom": 0.051}, "structure_from_the_learned_potential": {"cubic_cell_side_angstrom": 10.63, "positions_angstrom": {"O": [[9.01, 3.668, 7.818], [9.212, 3.842, 2.871], [7.769, 1.513, 6.463], [1.841, 10.408, 2.17], [8.975, 8.113, 0.379], [4.881, 9.445, 0.493], [0.169, 1.899, 2.063], [5.197, 9.839, 8.556], [5.979, 2.422, 8.198], [0.293, 6.991, 9.867], [6.535, 3.848, 2.46], [0.424, 8.295, 2.199], [7.235, 0.113, 4.379], [7.874, 5.472, 1.142], [4.201, 3.823, 9.608], [8.58, 8.205, 3.068], [7.901, 0.272, 9.635], [6.425, 8.282, 4.771], [5.903, 4.35, 5.862], [7.306, 9.297, 7.13], [3.4, 2.248, 7.683], [9.449, 1.655, 4.387], [2.304, 1.428, 5.342], [10.449, 1.761, 9.217], [3.637, 3.467, 4.695], [1.703, 0.305, 7.486], [9.305, 10.348, 1.695], [0.908, 3.284, 4.129], [5.915, 7.58, 1.928], [3.571, 8.058, 6.908], [1.98, 8.976, 4.382], [4.47, 1.22, 9.933], [2.71, 2.112, 2.682], [9.401, 10.121, 5.934], [5.208, 5.779, 0.411], [0.067, 9.728, 9.947], [4.31, 6.264, 8.543], [1.857, 1.41, 0.157], [2.764, 9.82, 9.62], [4.824, 10.197, 5.622], [8.287, 2.783, 0.667], [3.545, 5.56, 6.106], [4.694, 5.609, 3.759], [0.478, 4.381, 9.274], [1.74, 6.257, 7.869], [7.371, 6.055, 3.843], [9.55, 8.349, 8.11], [3.203, 8.195, 2.172], [0.858, 2.864, 7.14], [5.132, 9.83, 3.047], [6.803, 7.293, 8.943], [8.73, 7.568, 5.678], [2.541, 5.681, 10.332]], "Sc": [[5.698, 8.125, 7.635], [9.144, 1.078, 0.22], [6.986, 6.979, 0.161], [2.895, 9.742, 5.91], [7.25, 3.397, 6.959], [6.864, 0.446, 8.124]], "Si": [[9.506, 8.791, 1.888], [8.014, 3.94, 1.725], [1.672, 1.297, 1.738], [2.405, 2.625, 4.178], [4.295, 10.224, 9.851], [1.838, 8.916, 2.776], [8.807, 8.808, 6.741], [7.818, 7.512, 4.31], [9.995, 8.284, 9.676], [4.106, 5.389, 9.96], [10.427, 3.187, 8.382], [8.486, 0.688, 5.252], [4.502, 2.446, 8.871], [4.536, 4.734, 5.126], [3.218, 6.528, 7.322], [2.041, 1.81, 6.93], [1.234, 5.8, 9.364], [10.202, 2.691, 3.385], [4.735, 8.717, 1.935], [5.894, 9.816, 4.479]], "Ti": [[6.062, 5.626, 2.591], [1.302, 0.308, 9.404]]}}, "structure_relaxed_by_dft": {"cubic_cell_side_angstrom": 10.63, "positions_angstrom": {"O": [[9.009, 3.65, 7.809], [9.144, 3.78, 2.89], [7.805, 1.475, 6.461], [1.852, 10.419, 2.078], [9.002, 8.113, 0.367], [4.928, 9.497, 0.515], [0.167, 1.905, 2.053], [5.2, 9.846, 8.592], [6.02, 2.374, 8.172], [0.326, 7.002, 9.855], [6.507, 3.848, 2.433], [0.447, 8.306, 2.218], [7.237, 0.115, 4.36], [7.87, 5.444, 1.137], [4.299, 3.887, 9.519], [8.601, 8.183, 3.051], [7.91, 0.223, 9.588], [6.425, 8.296, 4.7], [5.887, 4.308, 5.875], [7.252, 9.233, 7.116], [3.432, 2.287, 7.668], [9.467, 1.588, 4.373], [2.283, 1.431, 5.366], [10.441, 1.754, 9.213], [3.544, 3.505, 4.775], [1.741, 0.337, 7.531], [9.304, 10.344, 1.681], [0.859, 3.272, 4.144], [5.922, 7.599, 1.946], [3.514, 8.118, 6.952], [2.038, 9.065, 4.339], [4.485, 1.27, 9.933], [2.703, 2.111, 2.718], [9.365, 10.05, 5.926], [5.203, 5.786, 0.449], [0.08, 9.723, 9.927], [4.3, 6.369, 8.58], [1.861, 1.48, 0.145], [2.783, 9.86, 9.677], [4.839, 10.218, 5.619], [8.246, 2.761, 0.64], [3.618, 5.644, 6.132], [4.667, 5.546, 3.745], [0.429, 4.385, 9.308], [1.743, 6.195, 7.865], [7.33, 6.031, 3.82], [9.517, 8.323, 8.102], [3.219, 8.215, 2.131], [0.89, 2.901, 7.172], [5.095, 9.856, 3.061], [6.813, 7.244, 8.997], [8.682, 7.513, 5.662], [2.545, 5.641, 10.325]], "Sc": [[5.678, 8.088, 7.762], [9.105, 1.061, 0.195], [7.033, 6.988, 0.228], [2.934, 9.771, 5.89], [7.274, 3.358, 6.933], [6.866, 0.409, 8.091]], "Si": [[9.539, 8.798, 1.885], [7.989, 3.91, 1.704], [1.67, 1.329, 1.734], [2.357, 2.635, 4.204], [4.323, 10.279, 9.885], [1.871, 8.946, 2.735], [8.749, 8.748, 6.727], [7.792, 7.492, 4.271], [10.0, 8.276, 9.657], [4.125, 5.425, 9.968], [10.425, 3.179, 8.394], [8.493, 0.643, 5.243], [4.547, 2.474, 8.842], [4.523, 4.737, 5.149], [3.206, 6.582, 7.341], [2.056, 1.831, 6.953], [1.238, 5.772, 9.362], [10.178, 2.657, 3.377], [4.757, 8.738, 1.942], [5.897, 9.826, 4.465]], "Ti": [[6.019, 5.592, 2.577], [1.321, 0.308, 9.443]]}}, "run_times": ["a learned potential's quench at 7 K/ps in LAMMPS, 4 melts to a run, 4 runs (400 to 403 atoms): 2,982 to 4,241 s each on 4 vCPUs (AMD EPYC, Intel Xeon).", "a learned potential's quench of 6 small cells in LAMMPS (81 atoms): 194 s on 4 vCPUs (AMD EPYC).", "r²SCAN relaxation, 6 runs (79 to 81 atoms): 46 to 138 s each on 16 vCPUs (Intel Xeon).", "r²SCAN single point, 6 runs (79 to 81 atoms): 8 to 16 s each on 16 vCPUs (Intel Xeon).", "HSE06 single point, 6 runs (79 to 81 atoms): 12 to 58 s each on 16 vCPUs (AMD EPYC, Intel Xeon)."]}